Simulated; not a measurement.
{"property": "how strain changes a point defect's energies", "host": "bixbyite Y2O3", "formula": "Y2O3", "defect": "N on a site of O paired with N on a site of O", "symbol": "N_O–N_O", "method": "Plane-wave PAW DFT, in a supercell of 160 sites with one k-point away from Γ, Gaussian smearing of 0.01 eV and no symmetry, at 0 K and without vibrations, dispersion or spin–orbit coupling. Each charge starts from its own lowest site, structure and spin, which a search of many sites, rebonded shapes and random moves had found in r²SCAN and HSE06, without strain and with an older build. HSE06 relaxed the atoms to 0.005 eV/Å without strain, and to 0.01 at each strain of the series. DD-r²SCAN and r²SCAN each moved the atoms again, without strain. Each method has its own lattice and elastic constants, and its cutoff's middle is 510 eV in HSE06, 570 eV in DD-r²SCAN and 570 eV in r²SCAN. DD-r²SCAN is a dielectric-dependent global hybrid on r²SCAN, whose 26.7% of exact exchange is the inverse of r²SCAN's optical permittivity. Each relaxed cell was searched for lower electronic states, with an open shell's net spin held. A strained one starts from the unstrained structure and magnetic order, so another form may come lower under strain. Dipoles come from the stress less the perfect supercell's, averaged over the defect's own symmetry. Charged formation energies have Kumagai and Oba's correction, with r²SCAN's static permittivity and its slope in the strain. Their dipoles take the band edge's own slope, in place of the program's estimated offset.", "known_error": "Against measurements, and as a share of their mean size, HSE06 missed the volumes of 12 dopants in Si, Ge, GaAs and diamond by 20% on average, the pressure shifts of 16 levels in Si, Ge, GaAs and InP by 19%, and the traceless dipoles of 6 defects in Si and diamond by 26%, with every clear sign right. Most of those levels' shifts are largely the band's own. No other host was checked, and so no oxide or nitride.", "definitions": "Strain and stress are positive in tension. The conventional cell's a lies along x and its b in the plane of x and y, and tensors are listed as xx, yy, zz, yz, xz and xy. The elastic dipole is minus the formation energy's slope in the strain, with the atoms' chemical potentials fixed. The relaxation volume is that energy's slope in the pressure, where 1 Å³ is 6.24 meV/GPa. It's the crystal's change of volume at a fixed number of sites. An atom's listed neighbours are only its nearest, and may leave out bonds that are over about a tenth longer. A charged defect's values depend on where its electrons go, and have the Fermi level tied to the valence band's top unless they name the conduction band. Where a strain splits either edge, dipoles and slopes take its mean, while the series takes the highest valence state and the lowest conduction one. Under biaxial strain the crystal is a film on the named plane with a free face, and under uniaxial stress a bar along the named direction with free sides, both by linear elasticity. Slopes are for the printed orientation under each equivalent plane or direction. The series takes at each sign the one that lowers the energy most, as if the defect could turn. Each charge is oriented and turned by itself, so the difference of two charges' printed slopes needn't be a level's. The values hold only for the printed form and its copies under the host's symmetry. Any form on an unlike site or along an unlike bond wasn't strained, though it can lie close in energy and have slopes of the other sign.", "notes": ["At the charge +4: In the search its energy depended noticeably on the supercell's size.", "By the search it can also take the charge -2 and +1, at which it wasn't strained.", "All the methods share a supercell and k-point that needn't have the host's symmetry. Where an unpaired electron has nearly equal orbitals to choose from, that can pick one or turn the dipole.", "In HSE06 a first series tipped the charge +4 into a form that is 0.02 eV lower even without strain, and all its values are for that form.", "In HSE06 the correction for the charge's images gives +5 Å³ of the relaxation volume of the charge +4, which is less sure for that."], "host_crystal": {"space_group": "Ia-3", "a_b_c_Å": {"HSE06": [10.587, 10.587, 10.587], "DD-r²SCAN": [10.566, 10.566, 10.566], "r²SCAN": [10.609, 10.609, 10.609]}, "volume_per_atom_Å3": {"HSE06": 14.83, "DD-r²SCAN": 14.75, "r²SCAN": 14.93}, "bulk_modulus_GPa": {"HSE06": 149, "DD-r²SCAN": 156, "r²SCAN": 149}, "elastic_constants_in_HSE06_GPa": {"C11": 226, "C12": 110, "C44": 76}, "band_gap_eV": {"HSE06": 5.69, "DD-r²SCAN": 6.87, "r²SCAN": 4.67}, "gap_under_pressure_meV_per_GPa": {"HSE06": 28.9, "DD-r²SCAN": 29.2, "r²SCAN": 27.2}, "dipole_to_add_per_unit_charge_for_the_conduction_band_in_HSE06_eV": [4.3, 4.3, 4.3, 0.0, 0.0, 0.0]}, "states": [{"charge": 4, "net_spin_μB": 0, "structure_in_HSE06": {"point_group_within_0.1_Å": "1", "in_words": "One N lies between the sites, with 1 N at 1.10 Å. One N has 1 N at 1.10 Å, and lies 0.64 Å from a site of O, which in the perfect crystal has 4 neighbours at a mean 2.28 Å. One Y lies between the sites, with 4 O at 2.11 to 2.30 Å, 1 O at 2.48 Å and 2 N at 2.71 to 2.79 Å. A site of Y, which in the perfect crystal has 6 neighbours at a mean 2.28 Å, is empty, with 1 N at 1.83 Å, 2 O at 2.03 to 2.12 Å and 2 O at 2.50 to 2.51 Å from its middle. A site of O, which in the perfect crystal has 4 neighbours at a mean 2.28 Å, is empty, with 2 Y at 2.43 to 2.46 Å and 1 Y at 2.65 Å from its middle. The host's other largest moves are O by 0.68 Å, Y by 0.39 Å and O by 0.31 Å.", "nearest_atoms_Å": ["Y 0.61 -0.47 -1.56", "N -0.32 0.71 0.80", "N 0.75 0.95 0.75", "O -0.96 1.19 -1.74", "O -1.03 -1.67 -2.13", "O 1.54 -1.44 0.25", "O 1.92 1.12 -2.11", "Y -2.52 0.04 2.42", "Y 0.36 -2.46 1.97", "O 1.11 -1.22 -3.87", "Y -2.25 -3.00 -0.88"]}, "Bader_charges_and_volumes_in_HSE06": "N -0.02 e and 12.5 Å³; N -0.16 e and 12.3 Å³; Y +2.18 e and 13.1 Å³; the perfect host's O -1.49 e and 16.2 Å³; the perfect host's Y +2.23 e and 12.8 Å³", "elastic_dipole_eV": {"HSE06": [15.7, 16.6, 11.6, 4.6, -1.6, 2.9], "DD-r²SCAN": [15.2, 16.3, 11.3, 4.6, -1.4, 3.2], "r²SCAN": [14.6, 15.4, 10.6, 4.0, -0.8, 3.2]}, "relaxation_volume_Å3": {"HSE06": 15.7, "DD-r²SCAN": 14.6, "r²SCAN": 14.6}, "relaxation_volume_with_the_Fermi_level_at_the_conduction_band_Å3": {"HSE06": 34.3, "DD-r²SCAN": 33.3, "r²SCAN": 32.0}, "slopes_of_the_formation_energy": {"meV_per_%_of_biaxial_strain": {"(0 0 1)": {"HSE06": -210, "DD-r²SCAN": -202, "r²SCAN": -193}, "(0 1 0)": {"HSE06": -111, "DD-r²SCAN": -102, "r²SCAN": -98}, "(1 0 0)": {"HSE06": -127, "DD-r²SCAN": -125, "r²SCAN": -113}}, "meV_per_%_of_strain_under_uniaxial_stress": {"[1 1 0]": {"HSE06": -119, "DD-r²SCAN": -120, "r²SCAN": -116}, "[1 -1 0]": {"HSE06": -50, "DD-r²SCAN": -43, "r²SCAN": -39}, "[1 0 -1]": {"HSE06": -63, "DD-r²SCAN": -57, "r²SCAN": -49}, "[1 0 1]": {"HSE06": -26, "DD-r²SCAN": -25, "r²SCAN": -29}, "[0 1 -1]": {"HSE06": 4, "DD-r²SCAN": 4, "r²SCAN": 3}, "[0 1 1]": {"HSE06": -106, "DD-r²SCAN": -105, "r²SCAN": -94}}}}, {"charge": 3, "net_spin_μB": 1, "structure_in_HSE06": {"point_group_within_0.04_Å": "1", "in_words": "One N has 1 N at 1.17 Å and 1 Y at 2.42 Å, and lies 0.97 Å from a site of O, which in the perfect crystal has 4 neighbours at a mean 2.28 Å. One N lies between the sites, with 1 N at 1.17 Å and 1 Y at 2.41 Å. A site of O, which in the perfect crystal has 4 neighbours at a mean 2.28 Å, is empty, with 4 Y at 2.49 to 2.58 Å from its middle. The host's other largest moves are Y by 0.44 Å. The largest moments, in μB, are 0.38 on N and 0.38 on N.", "nearest_atoms_Å": ["N 0.76 -0.09 -0.82", "N 0.06 -0.10 0.11", "Y 0.21 2.24 -0.46", "Y -2.16 1.54 2.32", "Y 0.29 -1.35 2.35", "Y -2.58 -1.35 -0.18"]}, "Bader_charges_and_volumes_in_HSE06": "N -0.43 e and 14.1 Å³; N -0.41 e and 14.2 Å³", "elastic_dipole_eV": {"HSE06": [9.3, 15.5, 10.6, -0.6, 2.8, -1.0], "DD-r²SCAN": [9.2, 15.6, 10.5, -0.6, 2.8, -0.9], "r²SCAN": [8.7, 14.9, 10.1, -0.6, 3.0, -1.2]}, "relaxation_volume_Å3": {"HSE06": 12.7, "DD-r²SCAN": 12.0, "r²SCAN": 12.1}, "relaxation_volume_with_the_Fermi_level_at_the_conduction_band_Å3": {"HSE06": 26.6, "DD-r²SCAN": 26.1, "r²SCAN": 25.2}, "slopes_of_the_formation_energy": {"meV_per_%_of_biaxial_strain": {"(0 0 1)": {"HSE06": -145, "DD-r²SCAN": -143, "r²SCAN": -135}, "(0 1 0)": {"HSE06": -47, "DD-r²SCAN": -41, "r²SCAN": -39}, "(1 0 0)": {"HSE06": -170, "DD-r²SCAN": -169, "r²SCAN": -163}}, "meV_per_%_of_strain_under_uniaxial_stress": {"[1 1 0]": {"HSE06": -46, "DD-r²SCAN": -46, "r²SCAN": -40}, "[1 -1 0]": {"HSE06": -70, "DD-r²SCAN": -69, "r²SCAN": -68}, "[1 0 -1]": {"HSE06": 15, "DD-r²SCAN": 17, "r²SCAN": 20}, "[1 0 1]": {"HSE06": -53, "DD-r²SCAN": -50, "r²SCAN": -51}, "[0 1 -1]": {"HSE06": -75, "DD-r²SCAN": -76, "r²SCAN": -73}, "[0 1 1]": {"HSE06": -61, "DD-r²SCAN": -61, "r²SCAN": -58}}}}, {"charge": 2, "net_spin_μB": 2, "structure_in_HSE06": {"point_group_within_0.04_Å": "2", "in_words": "One N has 1 N at 1.27 Å and 1 Y at 2.35 Å, and lies 0.99 Å from a site of O, which in the perfect crystal has 4 neighbours at a mean 2.28 Å. One N has 1 N at 1.27 Å and 1 Y at 2.35 Å, and lies 0.98 Å from a site of O, which in the perfect crystal has 4 neighbours at a mean 2.28 Å. The host's other largest moves are Y by 0.32 Å. The largest moments, in μB, are 0.75 on N, 0.75 on N and 0.13 on Y.", "nearest_atoms_Å": ["N 0.42 0.00 -0.47", "N -0.42 0.00 0.47", "Y 0.00 2.27 0.00"]}, "Bader_charges_and_volumes_in_HSE06": "N -0.76 e and 14.9 Å³; N -0.76 e and 14.9 Å³", "elastic_dipole_eV": {"HSE06": [3.1, 11.6, 4.3, 0.0, 2.9, 0.0], "DD-r²SCAN": [3.1, 11.8, 4.3, 0.0, 3.0, 0.0], "r²SCAN": [3.1, 11.3, 4.2, 0.0, 2.9, 0.0]}, "relaxation_volume_Å3": {"HSE06": 6.8, "DD-r²SCAN": 6.6, "r²SCAN": 6.7}, "relaxation_volume_with_the_Fermi_level_at_the_conduction_band_Å3": {"HSE06": 16.1, "DD-r²SCAN": 15.9, "r²SCAN": 15.4}, "slopes_of_the_formation_energy": {"meV_per_%_of_biaxial_strain": {"(0 0 1)": {"HSE06": -105, "DD-r²SCAN": -106, "r²SCAN": -102}, "(0 1 0)": {"HSE06": 39, "DD-r²SCAN": 43, "r²SCAN": 41}, "(1 0 0)": {"HSE06": -128, "DD-r²SCAN": -129, "r²SCAN": -125}}, "meV_per_%_of_strain_under_uniaxial_stress": {"[1 1 0], [1 -1 0]": {"HSE06": -42, "DD-r²SCAN": -43, "r²SCAN": -41}, "[1 0 -1]": {"HSE06": 50, "DD-r²SCAN": 53, "r²SCAN": 51}, "[1 0 1]": {"HSE06": -19, "DD-r²SCAN": -18, "r²SCAN": -19}, "[0 1 -1], [0 1 1]": {"HSE06": -51, "DD-r²SCAN": -52, "r²SCAN": -50}}}}], "levels": [{"transition": "(+4/+3)", "notes": ["These charges' lowest forms are different centres, on unlike sites, along unlike axes or with their parts exchanged. So this level and its shifts hold only if the defect can move from one to the other."], "above_the_valence_band_eV": {"HSE06": 0.82, "DD-r²SCAN": 1.35, "r²SCAN": 0.19}, "growth_of_its_distance_from_the_valence_band_meV_per_GPa": {"HSE06": -19, "DD-r²SCAN": -16, "r²SCAN": -15}, "growth_of_its_distance_from_the_conduction_band_meV_per_GPa": {"HSE06": 48, "DD-r²SCAN": 45, "r²SCAN": 42}}, {"transition": "(+3/+2)", "above_the_valence_band_eV": {"HSE06": 1.61, "DD-r²SCAN": 2.13, "r²SCAN": 0.81}, "growth_of_its_distance_from_the_valence_band_meV_per_GPa": {"HSE06": -37, "DD-r²SCAN": -34, "r²SCAN": -34}, "growth_of_its_distance_from_the_conduction_band_meV_per_GPa": {"HSE06": 66, "DD-r²SCAN": 63, "r²SCAN": 61}}], "agreement_of_the_methods": "Each of the defect's volumes and slopes has 3 methods. Of the 34 that aren't close to zero, they agree on every sign, and their range is a median 7% of the largest size. They agree on the order of the charges' volumes.", "series_in_HSE06": {"hydrostatic_pressure": {"volume_change_%": [-1.5, 0.0, 1.5], "pressure_GPa": [2.31, 0.0, -2.16], "band_gap_eV": [5.75, 5.685, 5.621], "charge_+4": {"change_in_formation_energy_meV": [212, 0, -226], "the_same_at_the_conduction_band_meV": [470, 0, -483], "mean_distance_from_N_to_its_1_nearest_N_Å": [1.098, 1.097, 1.097]}, "charge_+3": {"change_in_formation_energy_meV": [173, 0, -179], "the_same_at_the_conduction_band_meV": [367, 0, -372], "mean_distance_from_N_to_its_1_nearest_N_Å": [1.168, 1.168, 1.168]}, "charge_+2": {"change_in_formation_energy_meV": [94, 0, -97], "the_same_at_the_conduction_band_meV": [223, 0, -226], "mean_distance_from_N_to_its_1_nearest_N_Å": [1.265, 1.266, 1.267]}, "(+4/+3)_between_different_centres_above_the_valence_band_eV": [0.778, 0.817, 0.864], "(+3/+2)_above_the_valence_band_eV": [1.535, 1.614, 1.696]}, "biaxial_strain_on_(0 0 1)_unless_another_is_named": {"strain_%": [-2.0, -1.0, 0.0, 1.0, 2.0], "stress_GPa": [-4.82, -2.34, 0.0, 2.22, 4.31], "volume_change_per_unit_strain": 1.02, "band_gap_eV": [5.732, 5.714, 5.685, 5.617, 5.537], "rise_of_the_valence_top_beyond_its_mean_slope_meV": [33, 13, 0, 23, 56], "charge_+4": {"plane": ["(0 1 0)", "(0 1 0)", null, "(0 0 1)", "(0 0 1)"], "change_in_formation_energy_meV": [279, 148, 0, -139, -260], "the_same_at_the_conduction_band_meV": [466, 263, 0, -412, -854], "mean_distance_from_N_to_its_1_nearest_N_Å": [1.097, 1.098, 1.097, 1.098, 1.098]}, "charge_+3": {"plane": ["(0 1 0)", "(0 1 0)", null, "(1 0 0)", "(1 0 0)"], "change_in_formation_energy_meV": [133, 74, 0, -111, -211], "the_same_at_the_conduction_band_meV": [273, 160, 0, -316, -656], "mean_distance_from_N_to_its_1_nearest_N_Å": [1.167, 1.168, 1.168, 1.168, 1.169]}, "charge_+2": {"plane": ["(0 1 0)", "(0 1 0)", null, "(1 0 0)", "(1 0 0)"], "change_in_formation_energy_meV": [-41, -18, 0, -86, -163], "the_same_at_the_conduction_band_meV": [52, 40, 0, -223, -460], "mean_distance_from_N_to_its_1_nearest_N_Å": [1.265, 1.266, 1.266, 1.267, 1.267]}, "(+4/+3)_between_different_centres_above_the_valence_band_eV": [0.67, 0.742, 0.817, 0.845, 0.866], "(+3/+2)_above_the_valence_band_eV": [1.44, 1.523, 1.614, 1.639, 1.662]}, "uniaxial_stress_along_[1 1 0]_unless_another_is_named": {"strain_%": [-1.0, 0.0, 1.0], "stress_GPa": [-1.86, 0.0, 1.8], "volume_change_per_unit_strain": 0.41, "band_gap_eV": [5.696, 5.685, 5.658], "rise_of_the_valence_top_beyond_its_mean_slope_meV": [5, 0, 8], "charge_+4": {"direction": ["[0 1 -1]", null, "[1 1 0]"], "change_in_formation_energy_meV": [6, 0, -92], "the_same_at_the_conduction_band_meV": [49, 0, -201], "mean_distance_from_N_to_its_1_nearest_N_Å": [1.098, 1.097, 1.098]}, "charge_+3": {"direction": ["[1 0 -1]", null, "[0 1 -1]"], "change_in_formation_energy_meV": [-3, 0, -57], "the_same_at_the_conduction_band_meV": [29, 0, -139], "mean_distance_from_N_to_its_1_nearest_N_Å": [1.168, 1.168, 1.168]}, "charge_+2": {"direction": ["[1 0 -1]", null, "[0 1 -1]"], "change_in_formation_energy_meV": [-43, 0, -40], "the_same_at_the_conduction_band_meV": [-21, 0, -95], "mean_distance_from_N_to_its_1_nearest_N_Å": [1.266, 1.266, 1.266]}, "(+4/+3)_between_different_centres_above_the_valence_band_eV": [0.808, 0.817, 0.851], "(+3/+2)_above_the_valence_band_eV": [1.575, 1.614, 1.631]}}, "run_times": ["HSE06 relaxation and search for lower states of the perfect supercell, in the DFT code (160 atoms): 39 s on one H200.", "HSE06 relaxation and search for lower states, in the DFT code, 4 runs (160 atoms): 39 to 54 s each on one H100.", "HSE06 relaxations and searches for lower states under strain of the perfect supercell, in the DFT code, 5 runs (160 atoms): 62 to 134 s each on one H200.", "HSE06 relaxations and searches for lower states under strain of the perfect supercell, in the DFT code, 3 runs (160 atoms): 72 to 123 s each on one H100.", "HSE06 relaxations and searches for lower states under strain, in the DFT code, 4 runs (160 atoms): 224 to 339 s each on one H100.", "DD-r²SCAN relaxation and search for lower states of the perfect supercell, in the DFT code (160 atoms): 51 s on one H200.", "DD-r²SCAN relaxation and search for lower states, in the DFT code, 3 runs (160 atoms): 54 to 84 s each on one H100.", "r²SCAN relaxation and search for lower states of the perfect supercell, in the DFT code (160 atoms): 117 s on 16 vCPUs (AMD EPYC).", "r²SCAN relaxation and search for lower states, in the DFT code, 3 runs (160 atoms): 358 to 466 s each on 16 vCPUs (AMD EPYC 9755, Intel Xeon 6975P-C)."]}